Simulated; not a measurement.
{"formula": "GaCr3Se5", "space_group": "C2/m", "property": "magnetic ground state among collinear orders", "method": {"name": "r²SCAN", "program": "dft", "known_error": "On insulators without a U in our tests, it told rightly whether a magnet has a net moment or is an antiferromagnet in 124 of 135, missed measured ordered moments by 0.4 μB on average, and gave an order to 9 of 22 that really have none. Its competing phases and elements may have used any of our builds. Put on one zero, their energies agreed within 0.13 meV per atom in nine of ten, but about one magnetic run in fifty ended in another state."}, "notes": ["The moments are spins alone, and a site's is that within a sphere whose radius is about 0.4 of its atom's shortest bond.", "A label such as Cr1 counts that element's sites, in the structure's order."], "caution": "Some of these results are doubtful; see the notes after them.", "structure": {"cell": {"a": 20.248, "b": 3.657, "c": 12.726, "beta": 121.9}, "sites": [["Ga", "4i", 0.2152, 0, 0.2733], ["Cr", "2a", 0, 0, 0], ["Cr", "2c", 0, 0, 0.5], ["Cr", "4i", 0.3363, 0, 0.1131], ["Cr", "4i", 0.4823, 0, 0.7227], ["Se", "4i", 0.0748, 0, 0.8902], ["Se", "4i", 0.0941, 0, 0.4226], ["Se", "4i", 0.2477, 0, 0.8823], ["Se", "4i", 0.4163, 0, 0.8456], ["Se", "4i", 0.4228, 0, 0.3489]], "relaxed_in": "r²SCAN", "starting_structure": "a guess, made by putting other elements into another crystal's structure, and relaxing or resizing it with learned potentials"}, "values": {"magnetic_order": "ferromagnetic", "kind_of_order_is_decided_in_this_method": true, "net_moment_μB_per_formula_unit": 9.0, "magnetisation_T": 0.52, "site_moments_μB": {"Cr1": 2.95, "Cr2": 2.91, "Cr3": 2.93, "Cr4": 2.92, "Se1": -0.09, "Se2": -0.13, "Se3": -0.12, "Se4": -0.09, "Se5": -0.1}, "list_of_orders": [{"order": "parallel spins", "energy_meV_per_magnetic_atom": 0}, {"order": "spins opposed in none of the Cr3–Cr4 pairs at 3.12 Å, all of the Cr2–Cr4 pairs at 3.55 Å, none of the Cr3–Cr3 pairs at 3.63 Å, none of the Cr1–Cr4 pairs at 3.82 Å, all of the Cr2–Cr3 pairs at 4.62 Å and none of the Cr3–Cr4 pairs at 4.81 Å", "energy_meV_per_magnetic_atom": 9.6}, {"order": "spins opposed in all of the Cr3–Cr4 pairs at 3.12 Å, none of the Cr2–Cr4 pairs at 3.55 Å, none of the Cr3–Cr3 pairs at 3.63 Å, none of the Cr1–Cr4 pairs at 3.82 Å, all of the Cr2–Cr3 pairs at 4.62 Å and all of the Cr3–Cr4 pairs at 4.81 Å", "energy_meV_per_magnetic_atom": 10.3}]}, "ground_state": {"method": "r²SCAN", "program": "dft", "energy_above_hull_meV_per_atom": 90}, "notes_on_the_results": {"notes": ["By their coarse meshes of k-points, the list's energies can be several meV off.", "This is the lowest state found from 26 collinear starts. The list's distances and energies, per Cr, are from rougher runs with fewer k-points, on the structure relaxed from parallel spins. With the two compared states relaxed and with the full k-points, the best other state lies 4.0 meV per Cr higher. The list leaves out further states, from +10.7 up.", "Calculated moments can open a gap as narrow as this crystal's in one that is really a metal, as r²SCAN's do in TaSe₂, though a real gap may also be wider."]}}